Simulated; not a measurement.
{"material": "Pnma LaGaO₃(001) on I-42m Cu₂HgGeS₄(110)", "family": "junctions of semiconductors and insulators", "design": {"substrate": "Cu2HgGeS4", "film": "LaGaO3", "fit": 1}, "method": "One abrupt interface between two stoichiometric slabs in vacuum, at 0 K, with the film strained to the substrate. Indices are on the axes of each space group's standard setting. Each crystal was relaxed beforehand in r²SCAN+rVV10 in VASP. The learned potential PET-MAD ranked its faces and endings, and with D3 chose the arrangement, and but for magnetic metals and some other magnets set the film's thinning and inner displacements and each slab's far face, which DFT holds as they are. r²SCAN+rVV10 in our DFT code (PAW, 480 eV, dipole correction) relaxed up to 6 Å on each side of the interface, and the same atoms of each slab alone, for up to three pairs of endings. The values are those of the pair with the highest work of separation less the cost of its two cuts, which is the potential's less what the bare slabs gain in DFT. Band edges are those of the unstrained bulk crystals in HSE06, plus any spin–orbit shift from r²SCAN in VASP, lined up by the atoms' potentials in each slab's middle, and followed to the interface along any field there.", "check_against_measurements": {"summary": "The valence offsets were compared with published measurements on 103 pairs, whatever face was measured, and the conduction offsets on 40, many of them derived from measured gaps. They were 0.91 and 0.93 eV off (root mean square). Half of the valence offsets were within 0.38 eV, but 19 missed by over 1 eV, and the worst by 3.9 eV. Sorted afterwards, those with a face that is said to be made neutral by a partly filled plane, or with a warning of a field, did no better than predicting no change, and those with a gap of over 6 eV were about 1.2 eV off. The work and the dipole are unchecked. About a fifth of the library was added after this comparison: most of its magnets, ordered alloys and semimetals, every crystal of over 24 atoms, and those with Pr, Nd or a noble gas.", "properties": {"valence offset": {"bar": "missed, with a mean error in a change of 0.92 eV, against a bar of 0.35 and 1.76 for predicting no change", "least_change_taken_as_resolved": "0.95 eV"}, "conduction offset": {"bar": "missed, with a mean error in a change of 0.70 eV, against a bar of 0.35 and 1.42 for predicting no change", "least_change_taken_as_resolved": "0.95 eV"}}}, "known_limit": "Our DFT code often warns that a k-mesh, which is shifted off Γ, lacks the crystal's symmetry. For 107 bulk crystals with that warning, the HSE06 gaps were within 0.1 eV of VASP's. Its effect on the slabs is untested.", "warnings": ["Spin–orbit coupling may close or invert Cu₂HgGeS₄'s gap, which these edges don't allow for, so they may be out by a few tenths of an eV.", "Nothing tests how far the two crystals would react in time, or whether this interface could be grown. Other faces, endings or oxygen contents can give very different values."], "caution": "Some of these results are doubtful; see the notes after them.", "substrate": {"formula": "Cu2HgGeS4", "space_group": "I-42m", "lattice_lengths_A": [5.491, 5.491, 10.44], "face": "(110)", "cells_in_the_ending": 1, "outer_planes_before_relaxing": "CuS, HgGeS₂ at 1.9 Å (the cut goes through a plane of Cu₂S₂, and leaves it partly filled, with CuS)", "on_the_relaxed_bare_face": "each element's outermost atom lies at a depth of 0.0 Å for S, 0.8 Å for Cu, 1.9 Å for Ge and 2.4 Å for Hg", "hse06_gap_eV": 1.08, "r2scan_rvv10_gap_without_spin_orbit_coupling_eV": 0.31, "spin_orbit_coupling_included": true, "bare_ionisation_energy_eV": 6.08, "bare_electron_affinity_eV": 5.0}, "film": {"formula": "LaGaO3", "space_group": "Pnma", "lattice_lengths_A": [5.491, 7.771, 5.51], "face": "(001)", "cells_in_the_ending": 1, "outer_planes_before_relaxing": "O₂, O at 0.9 Å, La₂Ga₂ at 1.2 Å, O at 1.6 Å (the cut goes through a plane of O₄, and leaves it partly filled, with O₂)", "on_the_relaxed_bare_face": "each element's outermost atom lies at a depth of 0.0 Å for O, 0.8 Å for La and 1.1 Å for Ga", "note": "The lattice lengths are the unstrained crystal's, and the bare levels the strained film's.", "hse06_gap_eV": 5.5, "r2scan_rvv10_gap_without_spin_orbit_coupling_eV": 4.46, "spin_orbit_coupling_included": true, "bare_ionisation_energy_eV": 7.5, "bare_electron_affinity_eV": 1.99}, "fit": "2 cells of LaGaO₃(001) on 2 of Cu₂HgGeS₄(110), with [010] along [1-10], in 81.1 Å² and 236 atoms; the film is strained by −0.1% and −4.9% in the plane and +1.9% along its normal", "values": {"valence_offset_eV": -1.47, "conduction_offset_eV": 2.95, "work_of_separation_J_per_m2": 0.8, "shortest_distance_across_A": 1.9, "interface_dipole_eV": -0.05, "alignment": "straddling (type I), with the lower conduction edge in Cu₂HgGeS₄ and the higher valence edge in Cu₂HgGeS₄"}, "standard_errors": {}, "definitions": {"valence_offset_eV": "The film's valence edge less the substrate's.", "conduction_offset_eV": "The film's conduction edge less the substrate's.", "work_of_separation_J_per_m2": "The energy to part the interface into two relaxed slabs, with the film still strained.", "shortest_distance_across_A": "The shortest distance between an atom of the substrate and one of the film.", "interface_dipole_eV": "How far joining raises the film's levels against the substrate's, from where a common vacuum level puts them."}, "search": ["the learned potential PET-MAD, with D3's dispersion, relaxed 64 placings of 2 pairs of endings, and has a work of separation of 0.86 J/m² for this one", "Cu₂HgGeS₄ ends, before relaxing and in one cell of its face, in CuS, HgGeS₂ at 1.9 Å (the cut goes through a plane of Cu₂S₂, and leaves it partly filled, with CuS)", "LaGaO₃ ends, before relaxing and in one cell of its face, in O₂, O at 0.9 Å, La₂Ga₂ at 1.2 Å, O at 1.6 Å (the cut goes through a plane of O₄, and leaves it partly filled, with O₂)"], "other_endings": ["in the same DFT with LaGaO₃ ending in O₂, O at 1.1 Å, La₂Ga₂ at 1.5 Å, O at 1.9 Å (the cut goes through a plane of O₄, and leaves it partly filled, with O₂), which ranks 0.04 J/m² behind: valence offset −2.39 eV, conduction offset +2.03 eV, dipole −0.86 eV and work of separation 0.73 J/m², with a bare ionisation energy of 7.62 eV for LaGaO₃ and O–Ge nearest across (its joined cell's furthest atom, of Cu, moved 1.62 Å; less sure, for a rearranged joined cell)"], "bonding": "shortest distance across 1.90 Å (O–Cu, the film's atom first); contacts within 1.17 times their covalent radii and 0.7 Å of both atoms' shortest: O–Cu 2.5 per nm² at 1.90–1.95 Å, La–S 4.9 per nm² at 3.13–3.54 Å", "structure": {"cell_A": [[4.635, 6.231, 0.0], [-8.377, 6.231, 0.0], [0.0, 0.0, 57.6]], "symbols": "Cu S Hg Ge S S S Cu Cu S Hg Ge S S S Cu Cu S Hg Ge S S S Cu Cu S Hg Ge S S S Cu Cu S Hg Ge S S S Cu Cu S Hg Ge S S S Cu Cu S Hg Ge S S S Cu Cu S Hg Ge S S S Cu Cu S Hg Ge S S S Cu Cu S Hg Ge S S S Cu Cu S Hg Ge S S S Cu Cu S Hg Ge S S S Cu O O O La Ga Ga La O O O O O O La Ga Ga La O O O O O O La Ga Ga La O O O O O O La Ga Ga La O O O O O O La Ga Ga La O O O O O O La Ga Ga La O O O O O O La Ga Ga La O O O O O O La Ga Ga La O O O O O O La Ga Ga La O O O O O O La Ga Ga La O O O O O O La Ga Ga La O O O O O O La Ga Ga La O O O O O O La Ga Ga La O O O O O O La Ga Ga La O O O", "substrate_atoms": 96, "positions_from_the_learned_potential_A": [[-4.66, 6.71, 7.81], [-2.72, 6.94, 7.02], [-5.64, 9.33, 9.42], [4.58, 6.24, 8.9], [-6.25, 6.87, 9.2], [-3.46, 10.24, 8.9], [-2.96, 7.06, 10.77], [-1.0, 3.14, 10.93], [1.45, 6.19, 11.05], [1.16, 3.95, 11.19], [-8.38, 6.23, 12.93], [-6.06, 9.35, 12.93], [-3.88, 9.9, 12.93], [-5.97, 7.1, 12.93], [1.18, 3.96, 14.68], [-5.12, 6.23, 14.88], [-0.94, 3.12, 14.88], [-3.01, 7.08, 15.07], [-6.06, 9.35, 16.82], [-8.38, 6.23, 16.82], [-6.2, 6.79, 16.82], [-3.65, 10.22, 16.82], [-3.01, 7.08, 18.56], [-0.94, 3.12, 18.76], [-5.12, 6.23, 18.76], [1.18, 3.96, 18.95], [0.0, 0.0, 20.7], [-6.06, 9.35, 20.7], [-3.88, 9.9, 20.7], [-5.97, 7.1, 20.7], [1.18, 3.96, 22.45], [-5.12, 6.23, 22.64], [-0.94, 3.12, 22.64], [-3.01, 7.08, 22.83], [-6.06, 9.35, 24.58], [0.0, 0.0, 24.58], [-6.2, 6.79, 24.58], [-3.65, 10.22, 24.58], [-3.05, 7.09, 26.31], [-0.8, 3.09, 26.44], [1.27, 6.29, 26.66], [1.27, 3.98, 26.75], [-7.97, 6.21, 28.03], [-6.03, 9.37, 28.55], [-3.81, 9.9, 28.49], [-5.78, 7.16, 28.61], [1.23, 3.89, 30.27], [-2.61, 10.76, 30.06], [1.84, 6.71, 7.81], [-0.85, 0.71, 7.02], [-3.77, 3.1, 9.42], [-1.93, 6.24, 8.9], [0.25, 6.87, 9.2], [-1.59, 4.01, 8.9], [-1.09, 0.83, 10.77], [-2.87, 9.37, 10.93], [-5.05, 6.19, 11.05], [-0.72, 10.18, 11.19], [-1.87, 6.23, 12.93], [0.45, 9.35, 12.93], [-2.01, 3.67, 12.93], [0.54, 7.1, 12.93], [-0.69, 10.19, 14.68], [1.38, 6.23, 14.88], [-2.81, 9.35, 14.88], [3.5, 7.08, 15.07], [-4.19, 3.12, 16.82], [-1.87, 6.23, 16.82], [0.31, 6.79, 16.82], [-1.78, 3.98, 16.82], [3.5, 7.08, 18.56], [-2.81, 9.35, 18.76], [1.38, 6.23, 18.76], [-5.32, 3.96, 18.95], [-1.87, 6.23, 20.7], [-4.19, 3.12, 20.7], [-2.01, 3.67, 20.7], [0.54, 7.1, 20.7], [-5.32, 3.96, 22.45], [1.38, 6.23, 22.64], [-2.81, 9.35, 22.64], [-1.14, 0.84, 22.83], [0.45, 9.35, 24.58], [-1.87, 6.23, 24.58], [0.31, 6.79, 24.58], [-1.78, 3.98, 24.58], [3.46, 7.07, 26.33], [-2.77, 9.36, 26.52], [-5.2, 6.26, 26.59], [-5.29, 3.96, 26.72], [-1.53, 6.19, 28.03], [-4.14, 3.21, 28.51], [-1.94, 3.63, 28.36], [0.63, 7.2, 28.7], [-5.02, 4.23, 30.22], [-0.98, 4.48, 30.05], [3.98, 6.69, 50.58], [1.73, 3.68, 50.57], [-1.0, 3.21, 50.0], [-0.6, 7.76, 49.59], [0.42, 4.5, 49.5], [-1.82, 1.49, 49.51], [-7.13, 7.78, 49.69], [1.4, 6.27, 49.42], [-2.99, 2.52, 48.34], [-0.91, 5.33, 48.34], [-0.89, 1.05, 47.92], [1.1, 3.74, 47.91], [-4.82, 10.9, 47.15], [-0.87, 3.12, 46.74], [-1.73, 6.19, 46.76], [-4.06, 3.07, 46.76], [1.53, 6.18, 46.79], [-2.85, 4.6, 46.37], [1.51, 8.23, 45.45], [-0.43, 5.59, 45.46], [3.61, 6.69, 45.25], [1.66, 4.02, 45.23], [-0.79, 3.06, 44.34], [-0.53, 7.71, 43.95], [0.35, 4.63, 43.94], [-1.97, 1.51, 43.94], [-7.14, 7.78, 43.93], [1.5, 6.2, 43.54], [-2.91, 2.58, 42.63], [-0.96, 5.24, 42.65], [-0.81, 1.02, 42.44], [1.14, 3.68, 42.42], [-4.79, 10.87, 41.54], [-0.86, 3.11, 41.14], [-1.74, 6.19, 41.13], [-4.06, 3.07, 41.13], [1.56, 6.16, 41.13], [-2.89, 4.62, 40.73], [1.52, 8.24, 39.83], [-0.43, 5.58, 39.85], [3.61, 6.69, 39.63], [1.66, 4.02, 39.62], [-0.79, 3.06, 38.73], [-0.53, 7.71, 38.34], [0.35, 4.63, 38.33], [-1.97, 1.51, 38.33], [-7.14, 7.78, 38.32], [1.5, 6.2, 37.93], [-2.97, 2.61, 37.11], [-0.99, 5.27, 37.11], [-0.86, 1.0, 36.79], [1.17, 3.72, 36.79], [-4.77, 10.86, 35.91], [-0.85, 3.11, 35.58], [-1.74, 6.2, 35.48], [-4.06, 3.05, 35.5], [1.6, 6.11, 35.52], [-2.95, 4.66, 35.17], [1.82, 8.25, 34.52], [-0.4, 5.32, 34.5], [3.77, 6.56, 33.79], [1.8, 3.92, 33.85], [-0.63, 2.99, 33.0], [-0.5, 7.82, 32.05], [0.29, 4.73, 32.87], [2.59, 7.75, 32.89], [-7.04, 7.76, 32.65], [1.46, 6.19, 32.47], [-3.04, 2.51, 31.7], [-1.04, 5.48, 31.66], [-0.21, 9.81, 50.58], [-2.45, 6.79, 50.57], [-5.19, 6.33, 50.0], [-4.79, 10.88, 49.59], [-3.77, 7.61, 49.5], [-6.01, 4.61, 49.51], [-2.94, 4.66, 49.69], [-2.78, 9.38, 49.42], [-7.18, 5.64, 48.34], [-5.1, 8.44, 48.34], [-5.07, 4.17, 47.92], [-3.08, 6.85, 47.91], [-0.64, 7.79, 47.15], [-5.06, 6.24, 46.74], [-5.92, 9.3, 46.76], [-8.25, 6.18, 46.76], [-2.65, 9.29, 46.79], [-7.04, 7.71, 46.37], [-2.68, 11.35, 45.45], [-4.62, 8.7, 45.46], [-0.58, 9.8, 45.25], [-2.53, 7.14, 45.23], [-4.98, 6.18, 44.34], [-4.72, 10.83, 43.95], [-3.84, 7.74, 43.94], [-6.15, 4.63, 43.94], [-2.95, 4.66, 43.93], [-2.69, 9.31, 43.54], [-7.1, 5.69, 42.63], [-5.15, 8.35, 42.65], [-5.0, 4.13, 42.44], [-3.05, 6.8, 42.42], [-0.6, 7.76, 41.54], [-5.04, 6.22, 41.14], [-5.93, 9.3, 41.13], [-8.25, 6.19, 41.13], [-2.63, 9.27, 41.13], [-7.08, 7.74, 40.73], [-2.67, 11.36, 39.83], [-4.62, 8.7, 39.85], [-0.58, 9.8, 39.63], [-2.53, 7.14, 39.62], [-4.98, 6.18, 38.73], [-4.72, 10.83, 38.34], [-3.84, 7.74, 38.33], [-6.15, 4.63, 38.33], [-2.95, 4.66, 38.32], [-2.69, 9.31, 37.93], [-7.14, 5.72, 37.09], [-5.18, 8.39, 37.11], [-5.07, 4.1, 36.79], [-3.03, 6.86, 36.77], [-0.57, 7.73, 35.9], [-5.06, 6.23, 35.57], [-5.91, 9.3, 35.5], [-8.25, 6.17, 35.48], [-2.56, 9.23, 35.55], [-7.1, 7.75, 35.13], [-2.43, 11.32, 34.46], [-4.53, 8.46, 34.5], [-0.41, 9.64, 33.79], [-2.36, 7.02, 33.75], [-4.91, 6.06, 33.02], [-4.86, 10.8, 32.24], [-3.81, 7.85, 32.87], [-1.62, 10.86, 32.85], [-2.96, 4.59, 32.74], [-2.61, 9.3, 32.28], [-7.42, 5.66, 31.65], [-5.09, 8.53, 31.74]], "relaxed_positions_A": [[-4.66, 6.71, 7.81], [-2.72, 6.94, 7.02], [-5.64, 9.33, 9.42], [4.58, 6.24, 8.9], [-6.25, 6.87, 9.2], [-3.46, 10.24, 8.9], [-2.96, 7.06, 10.77], [-1.0, 3.14, 10.93], [1.45, 6.19, 11.05], [1.16, 3.95, 11.19], [-8.38, 6.23, 12.93], [-6.06, 9.35, 12.93], [-3.88, 9.9, 12.93], [-5.97, 7.1, 12.93], [1.18, 3.96, 14.68], [-5.12, 6.23, 14.88], [-0.94, 3.12, 14.88], [-3.01, 7.08, 15.07], [-6.06, 9.35, 16.82], [-8.38, 6.23, 16.82], [-6.2, 6.79, 16.82], [-3.65, 10.22, 16.82], [-3.01, 7.08, 18.56], [-0.94, 3.12, 18.76], [-5.12, 6.23, 18.76], [1.18, 3.96, 18.95], [0.0, 0.0, 20.7], [-6.06, 9.35, 20.7], [-3.88, 9.9, 20.7], [-5.97, 7.1, 20.7], [1.18, 3.96, 22.45], [-5.12, 6.23, 22.64], [-0.94, 3.12, 22.64], [-3.01, 7.08, 22.83], [-6.06, 9.35, 24.58], [0.0, 0.0, 24.58], [-6.2, 6.79, 24.58], [-3.65, 10.22, 24.58], [-3.04, 7.09, 26.31], [-0.82, 3.11, 26.46], [1.29, 6.32, 26.65], [1.27, 4.01, 26.72], [-8.04, 6.13, 28.1], [-6.05, 9.39, 28.54], [-3.79, 9.8, 28.51], [-5.84, 7.17, 28.59], [1.29, 4.06, 30.22], [-2.66, 10.78, 30.08], [1.84, 6.71, 7.81], [-0.85, 0.71, 7.02], [-3.77, 3.1, 9.42], [-1.93, 6.24, 8.9], [0.25, 6.87, 9.2], [-1.59, 4.01, 8.9], [-1.09, 0.83, 10.77], [-2.87, 9.37, 10.93], [-5.05, 6.19, 11.05], [-0.72, 10.18, 11.19], [-1.87, 6.23, 12.93], [0.45, 9.35, 12.93], [-2.01, 3.67, 12.93], [0.54, 7.1, 12.93], [-0.69, 10.19, 14.68], [1.38, 6.23, 14.88], [-2.81, 9.35, 14.88], [3.5, 7.08, 15.07], [-4.19, 3.12, 16.82], [-1.87, 6.23, 16.82], [0.31, 6.79, 16.82], [-1.78, 3.98, 16.82], [3.5, 7.08, 18.56], [-2.81, 9.35, 18.76], [1.38, 6.23, 18.76], [-5.32, 3.96, 18.95], [-1.87, 6.23, 20.7], [-4.19, 3.12, 20.7], [-2.01, 3.67, 20.7], [0.54, 7.1, 20.7], [-5.32, 3.96, 22.45], [1.38, 6.23, 22.64], [-2.81, 9.35, 22.64], [-1.14, 0.84, 22.83], [0.45, 9.35, 24.58], [-1.87, 6.23, 24.58], [0.31, 6.79, 24.58], [-1.78, 3.98, 24.58], [3.49, 7.08, 26.34], [-2.76, 9.37, 26.52], [-5.2, 6.29, 26.6], [-5.28, 3.99, 26.71], [-1.59, 6.18, 28.1], [-4.15, 3.23, 28.52], [-1.92, 3.57, 28.4], [0.61, 7.22, 28.66], [-5.04, 4.27, 30.21], [-0.95, 4.55, 30.03], [3.94, 6.7, 50.61], [1.7, 3.69, 50.61], [-1.03, 3.22, 50.03], [-0.64, 7.77, 49.62], [0.38, 4.5, 49.54], [-1.85, 1.5, 49.54], [-7.16, 7.78, 49.72], [1.37, 6.28, 49.45], [-3.02, 2.53, 48.37], [-0.94, 5.33, 48.37], [-0.92, 1.06, 47.95], [1.07, 3.75, 47.94], [-4.86, 10.91, 47.18], [-0.91, 3.13, 46.77], [-1.77, 6.2, 46.79], [-4.09, 3.08, 46.79], [1.5, 6.18, 46.82], [-2.89, 4.6, 46.4], [1.48, 8.24, 45.48], [-0.46, 5.59, 45.49], [3.58, 6.7, 45.28], [1.63, 4.03, 45.26], [-0.83, 3.07, 44.37], [-0.57, 7.72, 43.98], [0.32, 4.64, 43.97], [-2.0, 1.52, 43.97], [-7.17, 7.79, 43.97], [1.46, 6.2, 43.57], [-2.94, 2.58, 42.67], [-0.99, 5.24, 42.69], [-0.85, 1.03, 42.47], [1.1, 3.69, 42.45], [-4.82, 10.88, 41.57], [-0.89, 3.12, 41.17], [-1.78, 6.2, 41.17], [-4.09, 3.08, 41.17], [1.53, 6.16, 41.16], [-2.92, 4.63, 40.76], [1.48, 8.25, 39.86], [-0.47, 5.59, 39.88], [3.58, 6.7, 39.67], [1.63, 4.03, 39.65], [-0.83, 3.07, 38.76], [-0.57, 7.72, 38.37], [0.32, 4.64, 38.36], [-2.0, 1.52, 38.36], [-7.17, 7.79, 38.35], [1.46, 6.2, 37.96], [-2.99, 2.62, 37.13], [-1.02, 5.27, 37.12], [-0.9, 1.01, 36.82], [1.13, 3.73, 36.82], [-4.82, 10.88, 35.92], [-0.88, 3.12, 35.6], [-1.78, 6.2, 35.52], [-4.1, 3.06, 35.54], [1.55, 6.13, 35.55], [-2.99, 4.68, 35.19], [1.76, 8.28, 34.52], [-0.46, 5.34, 34.49], [3.73, 6.61, 33.84], [1.72, 3.92, 33.89], [-0.68, 3.0, 32.98], [-0.55, 7.82, 32.15], [0.25, 4.73, 32.88], [2.55, 7.77, 32.9], [-7.08, 7.77, 32.7], [1.45, 6.18, 32.51], [-3.1, 2.52, 31.73], [-1.08, 5.5, 31.67], [-0.24, 9.82, 50.61], [-2.49, 6.8, 50.61], [-5.22, 6.34, 50.03], [-4.83, 10.89, 49.62], [-3.81, 7.62, 49.54], [-6.04, 4.62, 49.54], [-2.97, 4.67, 49.72], [-2.82, 9.39, 49.45], [-7.21, 5.65, 48.37], [-5.13, 8.45, 48.37], [-5.11, 4.18, 47.95], [-3.12, 6.86, 47.94], [-0.67, 7.79, 47.18], [-5.1, 6.25, 46.77], [-5.96, 9.31, 46.79], [-8.28, 6.19, 46.79], [-2.69, 9.3, 46.82], [-7.08, 7.72, 46.4], [-2.71, 11.36, 45.48], [-4.65, 8.71, 45.49], [-0.61, 9.81, 45.28], [-2.56, 7.15, 45.26], [-5.02, 6.19, 44.37], [-4.76, 10.84, 43.98], [-3.87, 7.75, 43.97], [-6.19, 4.64, 43.97], [-2.98, 4.67, 43.97], [-2.73, 9.32, 43.57], [-7.13, 5.7, 42.67], [-5.18, 8.36, 42.69], [-5.04, 4.14, 42.47], [-3.09, 6.8, 42.45], [-0.63, 7.76, 41.57], [-5.08, 6.23, 41.17], [-5.97, 9.31, 41.17], [-8.28, 6.2, 41.17], [-2.66, 9.28, 41.16], [-7.11, 7.74, 40.76], [-2.71, 11.37, 39.86], [-4.66, 8.71, 39.88], [-0.61, 9.81, 39.67], [-2.56, 7.15, 39.65], [-5.02, 6.19, 38.76], [-4.76, 10.84, 38.37], [-3.87, 7.75, 38.36], [-6.19, 4.64, 38.36], [-2.98, 4.67, 38.35], [-2.73, 9.32, 37.96], [-7.17, 5.73, 37.1], [-5.2, 8.39, 37.13], [-5.1, 4.11, 36.81], [-3.07, 6.87, 36.79], [-0.61, 7.74, 35.92], [-5.09, 6.23, 35.59], [-5.95, 9.31, 35.54], [-8.28, 6.19, 35.52], [-2.61, 9.24, 35.58], [-7.13, 7.75, 35.16], [-2.51, 11.33, 34.45], [-4.58, 8.51, 34.48], [-0.47, 9.67, 33.84], [-2.42, 7.04, 33.78], [-4.95, 6.08, 33.02], [-4.88, 10.81, 32.38], [-3.87, 7.86, 32.87], [-1.66, 10.87, 32.86], [-2.99, 4.61, 32.78], [-2.63, 9.29, 32.28], [-7.47, 5.67, 31.67], [-5.14, 8.55, 31.75]], "largest_force_eV_per_A": 0.032}, "notes_on_the_results": {"warnings": ["Cu₂HgGeS₄'s bare levels, and so the dipole, are those of its partly filled plane, and may be far from a real surface's. So may the line-up, where the crystals hardly bond.", "LaGaO₃'s bare levels, and so the dipole, are those of its partly filled plane, and may be far from a real surface's. So may the line-up, where the crystals hardly bond.", "The joined cell has rearranged, moving an atom of Cu in Cu₂HgGeS₄ by 1.5 Å, and another search could end elsewhere."]}, "run_times": ["structure search with the learned potential PET-MAD and D3 (236 atoms): 949 s on 16 vCPUs (AMD EPYC).", "r²SCAN+rVV10 potentials and edges of a bulk crystal in our DFT code, 2 runs (8 to 20 atoms): 6 s each on 16 vCPUs (AMD EPYC).", "HSE06 band edges of a bulk crystal in our DFT code (8 atoms): 14 s on 16 vCPUs (AMD EPYC).", "HSE06 band edges of a bulk crystal in our DFT code (20 atoms): 12 s on 60 vCPUs (AMD EPYC).", "r²SCAN+rVV10 relaxation of a slab in our DFT code, 5 runs (96 to 236 atoms): 105 to 2,625 s each on 16 vCPUs (Intel Xeon).", "r²SCAN+rVV10 single point of a slab in our DFT code, 5 runs (96 to 236 atoms): 93 to 916 s each on 16 vCPUs (Intel Xeon)."]}